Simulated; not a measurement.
{"formula": "CsPdP4O12", "space_group": "P2_1", "property": "Bader charges", "method": {"name": "r²SCAN, with Bader's analysis of the density", "program": "our DFT code", "known_error": "In our tests on over 100 crystals, our DFT code's and VASP's mean charges of an element differed by 0.01 e in the median, and by about 0.3 e at most, in perchlorates, where our DFT code's match a calculation with all the electrons."}, "notes": ["Sites are numbered by element in the order of the structure's list, and are given only where an element's atoms differ by 0.05 e or more.", "A Bader charge is not an oxidation state: in a salt it's usually smaller, and in an alloy it also counts how the atoms share the space.", "Our own script averages the atoms' charges, and gives any maximum of the density on a bond between two like atoms of a non-metal or metalloid to those atoms.", "The remaining notes are on the crystal's structure and ground state.", "r²SCAN can choose the wrong magnetic order, or give one to a crystal that really has none."], "caution": "The crystal's structure or ground state is in some doubt; see the notes after the results.", "structure": {"cell": {"a": 5.257, "b": 13.599, "c": 7.509, "beta": 101.96}, "sites": [["Cs", "2a", 0.1003, 0.0022, 0.3334], ["Pd", "2a", 0.0036, 0.7352, 0.0134], ["P", "2a", 0.2908, 0.3205, 0.3606], ["P", "2a", 0.3705, 0.68, 0.4035], ["P", "2a", 0.4898, 0.0952, 0.9285], ["P", "2a", 0.4954, 0.8751, 0.9467], ["O", "2a", 0.1231, 0.7192, 0.284], ["O", "2a", 0.1354, 0.2363, 0.2566], ["O", "2a", 0.1636, 0.4119, 0.3954], ["O", "2a", 0.2302, 0.0973, 0.9772], ["O", "2a", 0.2397, 0.8732, 1.0016], ["O", "2a", 0.2884, 0.3187, 0.9306], ["O", "2a", 0.3015, 0.6576, 0.957], ["O", "2a", 0.352, 0.6227, 0.565], ["O", "2a", 0.3993, 0.4857, 0.0501], ["O", "2a", 0.4445, 0.275, 0.5472], ["O", "2a", 0.4691, 0.843, 0.7412], ["O", "2a", 0.4649, 0.1186, 0.7187]], "relaxed_in": "r²SCAN", "starting_structure": "a guess, made by putting other elements into another crystal's structure, and relaxing or resizing it with learned potentials"}, "values": {"mean_charges_e": {"Cs": 0.94, "Pd": 1.49, "P": 3.86, "O": -1.49}, "charges_of_unlike_sites_e": {"O1": -1.39, "O2": -1.37, "O3": -1.52, "O4": -1.45, "O5": -1.45, "O6": -1.4, "O7": -1.39, "O8": -1.51, "O9": -1.6, "O10": -1.59, "O11": -1.6, "O12": -1.6}, "mean_basin_volumes_Å3": {"Cs": 37.0, "Pd": 12.4, "P": 3.0, "O": 16.5}}, "ground_state": {"method": "r²SCAN", "program": "our DFT code", "energy_above_hull_meV_per_atom": 0, "magnetic_order": "ferromagnetic", "kind_of_order_is_decided_in_this_method": false}, "notes_on_the_results": {"notes": ["The remaining notes are on the crystal's structure and ground state.", "The magnetic order is undecided, since the lowest states are too close to rank with confidence.", "Without a U, the gap in r²SCAN of a compound with moments on an open d shell can be several times too narrow."]}, "run_times": {"this_property": ["Our DFT code, r²SCAN single point with Bader charges (36 atoms, 80 k-points, spin-polarised): 2.3 min on 16 vCPUs (Intel Xeon)."]}}